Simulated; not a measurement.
{"formula": "Ba6AsTe2At3", "space_group": "C2/m", "property": "plasma frequency and Fermi velocity", "method": {"name": "r²SCAN+rVV10", "program": "The DFT code and BoltzTraP2 26.3.1", "known_error": "In our tests on 28 metals, its plasma frequencies missed the measured ones by 13% in the median and were mostly too high, most of all in the magnets Fe and FeSn, at 1.7 and 2.6 times the measured."}, "notes": ["BoltzTraP2 interpolated the bands from 336 irreducible k-points. The sums over the Fermi surface are at 300 K, without spin–orbit coupling. The plasma frequency is Drude's, unscreened. All electrons are taken to have one mean free path λ, which isn't calculated. Correlations that make electrons heavier are left out.", "The remaining notes are on the crystal's structure and ground state.", "Nearly all the compounds of At from which the hull is built are copies of like elements' compounds, so a missing competing phase is likelier than usual.", "Spin–orbit coupling, left out unless a result names it, is strong in At. In our r²SCAN tests it raised four astatides' formation energies by 0.2 eV per At atom, lowered KAtF₄'s by as much, and narrowed the astatides' gaps by up to 0.9 eV."], "structure": {"cell": {"a": 8.552, "b": 14.781, "c": 8.696, "beta": 109.08}, "sites": [["Ba", "4i", 0.2423, 0, 0.7794], ["Ba", "8j", 0.2301, 0.1583, 0.2161], ["As", "2a", 0, 0, 0], ["Te", "4g", 0, 0.3342, 0], ["At", "2d", 0, 0.5, 0.5], ["At", "4h", 0, 0.173, 0.5]], "relaxed_in": "r²SCAN+rVV10", "starting_structure": "a guess, made by putting other elements into another crystal's structure, with its cell estimated from like compounds, by learned potentials and a fit to DFT's volumes"}, "values": {"plasma_frequency_eV": 2.78, "rms_fermi_velocity_1e5_m_per_s": 5.55, "resistivity_times_mean_free_path_1e-16_ohm_m2": 36.3, "lowest_plasma_frequency_eV": 2.53, "highest_plasma_frequency_eV": 2.92, "resistivity_times_mean_free_path_along_best_axis_1e-16_ohm_m2": 33.6, "resistivity_times_mean_free_path_along_worst_axis_1e-16_ohm_m2": 41.3}, "ground_state": {"method": "r²SCAN+rVV10", "program": "dft", "energy_above_hull_meV_per_atom": 0, "magnetic_order": "none"}, "notes_on_the_results": {"notes": ["The plasma frequency is 2.92 eV along b, 2.87 at 9° from a and 2.53 at 9° from the normal to the ab plane, with a root mean square of 2.78. On their own k-mesh, these sums have 0.42 states per eV and atom at the Fermi level.", "The resistivity times λ is 33.6 × 10⁻¹⁶ Ω m² along b, 35.0 at 9° from a and 41.3 at 9° from the normal to the ab plane, with a harmonic mean of 36.3."]}, "run_times": {"this_property": ["r²SCAN+rVV10 single point with band energies, 5 runs (12 atoms, 100 k-points): from 39 s (bands at 52 k-points) to 2.8 min (bands at 320 k-points) on 16 vCPUs (Intel Xeon), summing to 8.7 min.", "BoltzTraP2, band interpolation and Boltzmann transport, 3 runs (12 atoms, 5 bands): from 2 s (52 irreducible k-points) to 3 s (336 irreducible k-points) on 4 vCPUs (Intel Xeon), summing to 7 s.", "Together these used 2.3 vCPU-hours."]}}